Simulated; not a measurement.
{"material": "R3m InSe(0001) on I4₁/a SrWO₄(112)", "family": "junctions of semiconductors and insulators", "design": {"substrate": "SrWO4", "film": "InSe R3m", "fit": 1}, "method": "One abrupt interface between two stoichiometric slabs in vacuum, at 0 K, with the film strained to the substrate. Indices are on the axes of each space group's standard setting. Each crystal was relaxed beforehand in r²SCAN+rVV10 in VASP. The learned potential PET-MAD ranked its faces and endings, and with D3 chose the arrangement, and but for magnetic metals and some other magnets set the film's thinning and inner displacements and each slab's far face, which DFT holds as they are. r²SCAN+rVV10 in our DFT code (PAW, 480 eV, dipole correction) relaxed up to 6 Å on each side of the interface, and the same atoms of each slab alone, for up to three pairs of endings. The values are those of the pair with the highest work of separation less the cost of its two cuts, which is the potential's less what the bare slabs gain in DFT. Band edges are those of the unstrained bulk crystals in HSE06, plus any spin–orbit shift from r²SCAN in VASP, lined up by the atoms' potentials in each slab's middle, and followed to the interface along any field there.", "check_against_measurements": {"summary": "The valence offsets were compared with published measurements on 103 pairs, whatever face was measured, and the conduction offsets on 40, many of them derived from measured gaps. They were 0.91 and 0.93 eV off (root mean square). Half of the valence offsets were within 0.38 eV, but 19 missed by over 1 eV, and the worst by 3.9 eV. Sorted afterwards, those with a face that is said to be made neutral by a partly filled plane, or with a warning of a field, did no better than predicting no change, and those with a gap of over 6 eV were about 1.2 eV off. The work and the dipole are unchecked. About a fifth of the library was added after this comparison: most of its magnets, ordered alloys and semimetals, every crystal of over 24 atoms, and those with Pr, Nd or a noble gas.", "properties": {"valence offset": {"bar": "missed, with a mean error in a change of 0.92 eV, against a bar of 0.35 and 1.76 for predicting no change", "least_change_taken_as_resolved": "0.95 eV"}, "conduction offset": {"bar": "missed, with a mean error in a change of 0.70 eV, against a bar of 0.35 and 1.42 for predicting no change", "least_change_taken_as_resolved": "0.95 eV"}}}, "known_limit": "Our DFT code often warns that a k-mesh, which is shifted off Γ, lacks the crystal's symmetry. For 107 bulk crystals with that warning, the HSE06 gaps were within 0.1 eV of VASP's. Its effect on the slabs is untested.", "warnings": ["Nothing tests how far the two crystals would react in time, or whether this interface could be grown. Other faces, endings or oxygen contents can give very different values."], "caution": "Some of these results are doubtful; see the notes after them.", "substrate": {"formula": "SrWO4", "space_group": "I4_1/a", "lattice_lengths_A": [5.406, 5.406, 11.843], "face": "(112)", "cells_in_the_ending": 1, "outer_planes_before_relaxing": "O, O₂ at 1.0 Å, Sr₂W₂O at 1.7 Å, O at 2.0 Å (the cut goes through a plane of O₂, and leaves it partly filled, with O)", "on_the_relaxed_bare_face": "each element's outermost atom lies at a depth of 0.0 Å for O, 1.7 Å for W and 1.7 Å for Sr", "hse06_gap_eV": 5.95, "r2scan_rvv10_gap_without_spin_orbit_coupling_eV": 4.91, "spin_orbit_coupling_included": true, "bare_ionisation_energy_eV": 8.37, "bare_electron_affinity_eV": 2.42}, "film": {"formula": "InSe", "space_group": "R3m", "lattice_lengths_A": [4.022, 4.022, 25.297], "face": "(0001)", "cells_in_the_ending": 1, "outer_planes_before_relaxing": "Se, In at 1.3 Å", "on_the_relaxed_bare_face": "each element's outermost atom lies at a depth of 0.0 Å for Se and 1.3 Å for In", "note": "The lattice lengths are the unstrained crystal's, and the bare levels the strained film's.", "hse06_gap_eV": 1.12, "r2scan_rvv10_gap_without_spin_orbit_coupling_eV": 0.8, "spin_orbit_coupling_included": true, "bare_ionisation_energy_eV": 5.64, "bare_electron_affinity_eV": 4.52}, "fit": "4 cells of InSe(0001) on 1 of SrWO₄(112), with [10-10] along [11-1], in 53.9 Å² and 120 atoms; the film is strained by +1.2% and −5.0% in the plane and +1.3% along its normal", "values": {"valence_offset_eV": 2.58, "conduction_offset_eV": -2.24, "work_of_separation_J_per_m2": 0.31, "shortest_distance_across_A": 2.89, "interface_dipole_eV": -0.14, "alignment": "straddling (type I), with the lower conduction edge in InSe and the higher valence edge in InSe"}, "standard_errors": {}, "definitions": {"valence_offset_eV": "The film's valence edge less the substrate's.", "conduction_offset_eV": "The film's conduction edge less the substrate's.", "work_of_separation_J_per_m2": "The energy to part the interface into two relaxed slabs, with the film still strained.", "shortest_distance_across_A": "The shortest distance between an atom of the substrate and one of the film.", "interface_dipole_eV": "How far joining raises the film's levels against the substrate's, from where a common vacuum level puts them."}, "search": ["the learned potential PET-MAD, with D3's dispersion, relaxed 32 placings, and has a work of separation of 0.32 J/m² for this one", "SrWO₄ ends, before relaxing and in one cell of its face, in O, O₂ at 1.0 Å, Sr₂W₂O at 1.7 Å, O at 2.0 Å (the cut goes through a plane of O₂, and leaves it partly filled, with O)", "InSe ends, before relaxing and in one cell of its face, in Se, In at 1.3 Å"], "other_endings": [], "bonding": "shortest distance across 2.89 Å (Se–O, the film's atom first); contacts within 1.17 times their covalent radii and 0.7 Å of both atoms' shortest: none", "structure": {"cell_A": [[7.048, 0.0, 0.0], [0.0, 7.646, 0.0], [0.0, 0.0, 57.6]], "symbols": "O O O O Sr Sr W W O O O O O O O O Sr Sr W W O O O O O O O O Sr Sr W W O O O O O O O O Sr Sr W W O O O O O O O O Sr Sr W W O O O O O O O O Sr Sr W W O O O O Se In In Se Se In In Se Se In In Se Se In In Se Se In In Se Se In In Se Se In In Se Se In In Se Se In In Se Se In In Se Se In In Se Se In In Se", "substrate_atoms": 72, "positions_from_the_learned_potential_A": [[0.41, 5.95, 6.98], [4.27, 6.24, 7.86], [2.09, 0.45, 8.07], [4.72, 1.53, 8.29], [0.13, 1.77, 8.77], [3.83, 3.92, 8.73], [0.21, 5.67, 8.66], [3.71, 0.07, 8.65], [6.27, 4.15, 8.8], [1.82, 5.26, 9.35], [6.58, 7.14, 9.48], [2.3, 2.36, 10.13], [3.68, 7.38, 10.43], [6.41, 2.35, 11.07], [4.21, 4.21, 11.2], [6.83, 5.24, 11.65], [2.28, 5.76, 11.86], [5.79, 7.62, 11.88], [2.29, 1.93, 11.87], [5.8, 3.81, 11.9], [1.26, 0.49, 12.09], [3.9, 1.6, 12.56], [1.64, 3.36, 12.72], [4.4, 6.08, 13.35], [5.76, 3.47, 13.65], [1.47, 6.2, 14.27], [6.26, 0.35, 14.42], [1.85, 1.45, 14.86], [4.35, 1.91, 15.1], [0.83, 3.82, 15.1], [4.35, 5.73, 15.1], [0.83, 0.0, 15.1], [3.33, 4.28, 15.35], [5.97, 5.38, 15.78], [3.71, 7.18, 15.93], [6.47, 2.26, 16.56], [0.78, 7.3, 16.86], [3.54, 2.37, 17.48], [1.28, 4.17, 17.63], [3.92, 5.27, 18.07], [6.43, 5.73, 18.31], [2.9, 0.0, 18.31], [6.43, 1.91, 18.31], [2.9, 3.82, 18.31], [5.4, 0.46, 18.56], [0.99, 1.56, 19.0], [5.78, 3.36, 19.14], [1.5, 6.08, 19.77], [2.86, 3.47, 20.07], [5.61, 6.21, 20.72], [3.35, 0.31, 20.86], [5.97, 1.44, 21.32], [1.45, 1.93, 21.5], [4.96, 3.82, 21.53], [1.45, 5.77, 21.53], [4.96, 7.64, 21.57], [0.43, 4.33, 21.8], [3.05, 5.38, 22.23], [0.83, 7.22, 22.35], [3.58, 2.18, 22.93], [4.95, 7.24, 23.31], [0.67, 2.39, 23.86], [5.44, 4.32, 24.01], [1.01, 5.41, 24.52], [3.45, 5.66, 24.73], [0.08, 0.15, 24.69], [3.55, 1.86, 24.7], [0.02, 3.89, 24.64], [2.56, 0.4, 25.08], [5.18, 1.54, 25.32], [2.93, 3.32, 25.49], [6.9, 3.61, 26.33], [2.34, 3.51, 50.62], [3.57, 1.6, 49.31], [3.58, 1.6, 46.52], [5.87, 5.43, 45.22], [3.54, 1.6, 42.08], [4.76, 3.51, 40.77], [4.75, 3.51, 37.98], [3.52, 1.6, 36.68], [4.71, 3.51, 33.54], [5.94, 1.6, 32.22], [2.43, 7.34, 29.48], [4.68, 3.51, 28.19], [2.34, 7.34, 50.62], [3.57, 5.42, 49.31], [3.58, 5.43, 46.52], [5.87, 1.6, 45.22], [3.54, 5.42, 42.08], [4.76, 7.33, 40.77], [4.75, 7.34, 37.98], [3.52, 5.43, 36.68], [4.71, 7.33, 33.54], [5.94, 5.42, 32.23], [2.39, 3.51, 29.45], [4.72, 7.29, 28.12], [5.87, 5.43, 50.62], [0.05, 3.51, 49.31], [0.05, 3.51, 46.52], [2.35, 7.34, 45.22], [0.01, 3.51, 42.08], [1.24, 5.42, 40.77], [1.23, 5.43, 37.98], [7.05, 3.52, 36.68], [1.19, 5.42, 33.54], [2.41, 3.51, 32.23], [5.94, 1.59, 29.43], [1.23, 5.46, 28.14], [5.87, 1.6, 50.62], [0.05, 7.34, 49.31], [0.05, 7.34, 46.52], [2.35, 3.52, 45.22], [0.01, 7.33, 42.08], [1.24, 1.6, 40.77], [1.23, 1.6, 37.98], [7.05, 7.34, 36.68], [1.19, 1.6, 33.54], [2.42, 7.34, 32.25], [5.97, 5.4, 29.44], [1.19, 1.57, 28.16]], "relaxed_positions_A": [[0.41, 5.95, 6.98], [4.27, 6.24, 7.86], [2.09, 0.45, 8.07], [4.72, 1.53, 8.29], [0.13, 1.77, 8.77], [3.83, 3.92, 8.73], [0.21, 5.67, 8.66], [3.71, 0.07, 8.65], [6.27, 4.15, 8.8], [1.82, 5.26, 9.35], [6.58, 7.14, 9.48], [2.3, 2.36, 10.13], [3.68, 7.38, 10.43], [6.41, 2.35, 11.07], [4.21, 4.21, 11.2], [6.83, 5.24, 11.65], [2.28, 5.76, 11.86], [5.79, 7.62, 11.88], [2.29, 1.93, 11.87], [5.8, 3.81, 11.9], [1.26, 0.49, 12.09], [3.9, 1.6, 12.56], [1.64, 3.36, 12.72], [4.4, 6.08, 13.35], [5.76, 3.47, 13.65], [1.47, 6.2, 14.27], [6.26, 0.35, 14.42], [1.85, 1.45, 14.86], [4.35, 1.91, 15.1], [0.83, 3.82, 15.1], [4.35, 5.73, 15.1], [0.83, 0.0, 15.1], [3.33, 4.28, 15.35], [5.97, 5.38, 15.78], [3.71, 7.18, 15.93], [6.47, 2.26, 16.56], [0.78, 7.3, 16.86], [3.54, 2.37, 17.48], [1.28, 4.17, 17.63], [3.92, 5.27, 18.07], [6.43, 5.73, 18.31], [2.9, 0.0, 18.31], [6.43, 1.91, 18.31], [2.9, 3.82, 18.31], [5.4, 0.46, 18.56], [0.99, 1.56, 19.0], [5.78, 3.36, 19.14], [1.5, 6.08, 19.77], [2.86, 3.47, 20.07], [5.62, 6.21, 20.71], [3.34, 0.3, 20.85], [5.98, 1.44, 21.3], [1.46, 1.93, 21.51], [4.97, 3.82, 21.53], [1.45, 5.77, 21.53], [4.96, 7.64, 21.56], [0.43, 4.33, 21.8], [3.05, 5.38, 22.23], [0.82, 7.23, 22.35], [3.59, 2.18, 22.92], [4.94, 7.25, 23.31], [0.67, 2.38, 23.86], [5.44, 4.32, 24.02], [1.02, 5.4, 24.5], [3.45, 5.66, 24.73], [0.08, 0.14, 24.69], [3.56, 1.86, 24.7], [0.03, 3.89, 24.64], [2.56, 0.4, 25.07], [5.18, 1.55, 25.31], [2.92, 3.31, 25.49], [6.92, 3.61, 26.33], [2.35, 3.51, 50.62], [3.57, 1.6, 49.31], [3.58, 1.6, 46.52], [5.88, 5.42, 45.21], [3.54, 1.59, 42.08], [4.77, 3.51, 40.77], [4.75, 3.51, 37.98], [3.53, 1.6, 36.67], [4.72, 3.51, 33.54], [5.94, 1.59, 32.22], [2.44, 7.34, 29.48], [4.69, 3.51, 28.18], [2.35, 7.33, 50.62], [3.57, 5.42, 49.31], [3.58, 5.42, 46.52], [5.88, 1.6, 45.21], [3.54, 5.42, 42.08], [4.77, 7.33, 40.77], [4.75, 7.33, 37.98], [3.53, 5.42, 36.67], [4.72, 7.33, 33.54], [5.95, 5.42, 32.23], [2.4, 3.51, 29.45], [4.73, 7.29, 28.12], [5.87, 5.42, 50.62], [0.05, 3.51, 49.31], [0.06, 3.51, 46.52], [2.35, 7.33, 45.21], [0.02, 3.51, 42.08], [1.24, 5.42, 40.77], [1.23, 5.42, 37.98], [7.05, 3.51, 36.67], [1.19, 5.42, 33.54], [2.41, 3.51, 32.23], [5.95, 1.59, 29.42], [1.22, 5.47, 28.15], [5.87, 1.6, 50.62], [0.05, 7.33, 49.31], [0.06, 7.33, 46.52], [2.35, 3.51, 45.21], [0.02, 7.33, 42.08], [1.24, 1.59, 40.77], [1.23, 1.6, 37.98], [7.05, 7.33, 36.67], [1.19, 1.59, 33.54], [2.43, 7.33, 32.25], [5.96, 5.39, 29.45], [1.21, 1.57, 28.14]], "largest_force_eV_per_A": 0.047}, "notes_on_the_results": {"warnings": ["SrWO₄'s bare levels, and so the dipole, are those of its partly filled plane, and may be far from a real surface's. So may the line-up, where the crystals hardly bond."]}, "run_times": ["structure search with the learned potential PET-MAD and D3 (120 atoms): 309 s on 16 vCPUs (AMD EPYC).", "r²SCAN+rVV10 potentials and edges of a bulk crystal in our DFT code, 2 runs (4 to 12 atoms): 6 to 8 s each on 16 vCPUs (AMD EPYC, Intel Xeon).", "HSE06 band edges of a bulk crystal in our DFT code, 2 runs (4 to 12 atoms): 13 to 15 s each on 16 vCPUs (AMD EPYC, Intel Xeon).", "r²SCAN+rVV10 relaxation of a slab in our DFT code, 3 runs (48 to 120 atoms): 21 to 152 s each on 16 vCPUs (AMD EPYC).", "r²SCAN+rVV10 single point of a slab in our DFT code, 3 runs (48 to 120 atoms): 117 to 473 s each on 16 vCPUs (Intel Xeon)."]}